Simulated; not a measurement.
{"material": "Pm-3m ScPt₃(111) on Pnma SrCaSi(001)", "family": "metals on semiconductors and insulators", "design": {"substrate": "SrCaSi", "film": "ScPt3", "fit": 1}, "method": "One abrupt interface between two stoichiometric slabs in vacuum, at 0 K, with the film strained to the substrate. Indices are on the axes of each space group's standard setting. Each crystal was relaxed beforehand in r²SCAN+rVV10 in VASP. The learned potential PET-MAD ranked its faces and endings, and with D3 chose the arrangement, and but for magnetic metals and some other magnets set the film's thinning and inner displacements and each slab's far face, which DFT holds as they are. r²SCAN+rVV10 in our DFT code (PAW, 480 eV, dipole correction) relaxed up to 6 Å on each side of the interface, and the same atoms of each slab alone, for up to three pairs of endings. The values are those of the pair with the highest work of separation less the cost of its two cuts, which is the potential's less what the bare slabs gain in DFT. Band edges are those of the unstrained bulk crystals in HSE06, plus any spin–orbit shift from r²SCAN in VASP, lined up by the atoms' potentials in each slab's middle, and followed to the interface along any field there.", "check_against_measurements": {"summary": "The barriers were compared with published measurements on 249 pairs, whatever face was measured and with a pair's two barriers related by its measured gap, and were 0.45 eV off for electrons and 0.53 for holes (root mean square), with the largest misses on wide gaps. Their differences between two substrates under one metal beat predicting none, though for electrons only narrowly without the gaps of over 5 eV, but those between two metals on one substrate didn't: they were 0.44 eV off against 0.38, though 70% of those measured at 0.2 eV or more had the right sign. The works were compared with those of 62 pairs, mostly from liquid drops on ceramics or glass and then raised by 28% (the median by which the solid metals' calculated surface energies exceed their liquids' measured surface tensions), and were 0.76 J/m² too high on average, most of all on nitrides, SiC and diamond, and their differences were worse than predicting none (1.04 against 0.54 J/m²). The dipole is unchecked. Where two metals' barriers were calculated to differ by 0.65 eV or more, the measured difference was typically a third of that, so a ranking of metals is the calculation's, and may not hold in real contacts. The 25 electron barriers that were calculated at 0.6 eV or less, with 1.5 eV or more for holes, were 0.5 eV too low on average. About a fifth of the library was added after this comparison: most of its magnets, ordered alloys and semimetals, every crystal of over 24 atoms, and those with Pr, Nd or a noble gas. Eleven electron barriers with those metals, seven of them Cr's, were then 0.77 eV off, or 0.43 without Cr on BN, which was 2.2 eV too low. Three more were stopped unfinished.", "properties": {"electron barrier": {"bar": "missed, with an error in a change of substrate of 0.63 eV, against a bar of 0.40 and 1.31 for predicting no change", "least_change_taken_as_resolved": "0.65 eV"}, "hole barrier": {"bar": "missed, with an error in a change of substrate of 0.80 eV, against a bar of 0.40 and 1.71 for predicting no change", "least_change_taken_as_resolved": "0.8 eV"}}, "failed": {"a barrier's change between two metals on one substrate": "an error of 0.44 eV, against a bar of 0.40 and 0.38 for predicting no change", "work of separation": "an error in a change of 1.04 J/m², against a bar of 0.45 and 0.54 for predicting no change"}}, "known_limit": "Against measurements of liquid metals on crystals with a gap, this method's works of separation did worse than predicting no change. They are those of ideal, clean faces, and can be many times the measured ones, above all on diamond, SiC and nitrides.", "warnings": ["Nothing tests how far the two crystals would react in time, or whether this interface could be grown. Other faces, endings or oxygen contents can give very different values."], "substrate": {"formula": "SrCaSi", "space_group": "Pnma", "lattice_lengths_A": [8.066, 4.911, 9.105], "face": "(001)", "cells_in_the_ending": 1, "outer_planes_before_relaxing": "Sr, CaSi at 0.8 Å, CaSi at 2.5 Å", "on_the_relaxed_bare_face": "each element's outermost atom lies at a depth of 0.0 Å for Sr, 0.8 Å for Si and 0.8 Å for Ca", "hse06_gap_eV": 0.84, "r2scan_rvv10_gap_without_spin_orbit_coupling_eV": 0.67, "spin_orbit_coupling_included": true, "bare_ionisation_energy_eV": 2.72, "bare_electron_affinity_eV": 1.88}, "film": {"formula": "ScPt3", "space_group": "Pm-3m", "lattice_lengths_A": [3.973, 3.973, 3.973], "face": "(111)", "cells_in_the_ending": 1, "outer_planes_before_relaxing": "ScPt₃, ScPt₃ at 2.3 Å", "on_the_relaxed_bare_face": "each element's outermost atom lies at a depth of 0.0 Å for Sc and 0.1 Å for Pt", "note": "The lattice lengths are the unstrained crystal's, and the bare levels the strained film's.", "bare_work_function_eV": 4.98}, "fit": "3 cells of ScPt₃(111) on 2 of SrCaSi(001), with [11-2] along [1-10], in 79.2 Å² and 132 atoms; the film is strained by +0.9% and −4.3% in the plane and +1.5% along its normal", "values": {"electron_barrier_eV": 0.42, "hole_barrier_eV": 0.42, "work_of_separation_J_per_m2": 2.44, "shortest_distance_across_A": 2.37, "interface_dipole_eV": 2.68}, "standard_errors": {}, "definitions": {"electron_barrier_eV": "The substrate's conduction edge less the Fermi level.", "hole_barrier_eV": "The Fermi level less the substrate's valence edge.", "work_of_separation_J_per_m2": "The energy to part the interface into two relaxed slabs, with the film still strained.", "shortest_distance_across_A": "The shortest distance between an atom of the substrate and one of the film.", "interface_dipole_eV": "How far joining raises the film's levels against the substrate's, from where a common vacuum level puts them."}, "search": ["the learned potential PET-MAD, with D3's dispersion, relaxed 32 placings, and has a work of separation of 2.41 J/m² for this one", "SrCaSi ends, before relaxing and in one cell of its face, in Sr, CaSi at 0.8 Å, CaSi at 2.5 Å", "ScPt₃ ends, before relaxing and in one cell of its face, in ScPt₃, ScPt₃ at 2.3 Å"], "other_endings": [], "bonding": "shortest distance across 2.37 Å (Pt–Si, the film's atom first); contacts within 1.17 times their covalent radii and 0.7 Å of both atoms' shortest: Pt–Si 6.3 per nm² at 2.37–2.60 Å, Pt–Sr 5.0 per nm² at 2.74–3.14 Å, Pt–Ca 7.6 per nm² at 2.79–3.29 Å, Sc–Si 1.3 per nm² at 2.85 Å, Sc–Sr 1.3 per nm² at 3.00 Å, Sc–Ca 1.3 per nm² at 3.75 Å", "structure": {"cell_A": [[4.911, 8.066, 0.0], [-4.911, 8.066, 0.0], [0.0, 0.0, 48.0]], "symbols": "Sr Si Ca Ca Si Sr Sr Si Ca Ca Si Sr Sr Si Ca Ca Si Sr Sr Si Ca Ca Si Sr Sr Si Ca Ca Si Sr Sr Si Ca Ca Si Sr Sr Si Ca Ca Si Sr Sr Si Ca Ca Si Sr Sr Si Ca Ca Si Sr Sr Si Ca Ca Si Sr Sc Pt Pt Pt Sc Pt Pt Pt Sc Pt Pt Pt Sc Pt Pt Pt Sc Pt Pt Pt Sc Pt Pt Pt Sc Pt Pt Pt Sc Pt Pt Pt Sc Pt Pt Pt Sc Pt Pt Pt Sc Pt Pt Pt Sc Pt Pt Pt Sc Pt Pt Pt Sc Pt Pt Pt Sc Pt Pt Pt Sc Pt Pt Pt Sc Pt Pt Pt Sc Pt Pt Pt", "substrate_atoms": 60, "positions_from_the_learned_potential_A": [[-1.23, 11.8, 6.54], [-3.68, 10.04, 7.35], [1.22, 7.08, 7.37], [-1.23, 9.2, 8.82], [3.68, 6.14, 8.97], [1.23, 3.94, 9.75], [1.23, 7.95, 11.03], [-1.23, 10.22, 11.7], [-1.23, 13.29, 11.99], [1.23, 2.84, 13.34], [1.23, 5.91, 13.64], [-1.23, 8.24, 14.3], [-1.23, 12.27, 15.59], [-3.68, 9.95, 16.26], [1.23, 6.87, 16.55], [-1.23, 9.26, 17.9], [3.68, 6.19, 18.19], [1.23, 3.86, 18.86], [1.23, 7.89, 20.14], [-1.23, 10.22, 20.81], [-1.23, 13.29, 21.1], [1.23, 2.84, 22.45], [1.23, 5.91, 22.74], [-1.31, 8.25, 23.43], [-1.23, 12.37, 24.57], [-3.65, 9.85, 25.21], [1.2, 6.99, 25.84], [-0.95, 9.32, 27.18], [3.58, 6.03, 27.55], [1.09, 3.8, 27.43], [-1.23, 3.73, 6.54], [1.23, 10.04, 7.35], [-3.69, 7.08, 7.37], [3.68, 9.2, 8.82], [-1.23, 6.14, 8.97], [1.23, 12.0, 9.75], [-3.68, 7.95, 11.03], [-1.23, 2.15, 11.7], [-1.23, 5.22, 11.99], [1.23, 10.91, 13.34], [1.23, 13.98, 13.64], [3.68, 8.24, 14.3], [-1.23, 4.21, 15.59], [1.23, 9.95, 16.26], [-3.68, 6.87, 16.55], [3.68, 9.26, 17.9], [-1.23, 6.19, 18.19], [1.23, 11.93, 18.86], [-3.68, 7.89, 20.14], [-1.23, 2.15, 20.81], [-1.23, 5.22, 21.1], [1.23, 10.91, 22.45], [1.23, 13.98, 22.74], [3.78, 8.23, 23.45], [-1.27, 4.26, 24.5], [1.24, 9.85, 25.16], [-3.7, 7.23, 26.46], [3.49, 9.25, 27.18], [-1.24, 6.17, 27.91], [1.2, 12.01, 27.34], [0.12, 3.6, 41.46], [0.08, 11.66, 41.41], [2.58, 4.93, 41.4], [-2.32, 10.33, 41.4], [-1.49, 11.66, 39.14], [-1.48, 3.6, 39.1], [0.97, 2.25, 39.1], [0.97, 4.94, 39.1], [1.81, 6.28, 36.8], [1.81, 3.6, 36.8], [-0.64, 4.94, 36.8], [-0.64, 13.01, 36.8], [0.18, 3.6, 34.47], [0.18, 11.66, 34.47], [2.63, 4.94, 34.47], [-2.28, 10.32, 34.47], [-1.39, 11.66, 32.17], [-1.4, 3.61, 32.22], [1.01, 2.23, 32.2], [1.02, 4.96, 32.18], [1.87, 6.35, 29.86], [1.97, 3.58, 30.02], [-0.53, 4.9, 29.8], [-0.6, 13.03, 29.61], [0.12, 14.35, 41.46], [0.08, 6.28, 41.41], [-2.33, 7.61, 41.4], [-2.32, 4.95, 41.4], [-1.49, 6.28, 39.14], [3.43, 6.29, 39.1], [0.97, 13.01, 39.1], [-3.94, 7.63, 39.1], [-3.1, 8.97, 36.8], [-3.1, 6.28, 36.8], [4.27, 7.63, 36.8], [-0.64, 7.63, 36.8], [0.18, 14.35, 34.47], [0.18, 6.28, 34.47], [-2.28, 7.63, 34.47], [-2.28, 4.94, 34.47], [-1.44, 6.3, 32.06], [3.47, 6.3, 32.11], [0.99, 13.03, 32.14], [-3.92, 7.62, 32.08], [-3.08, 8.96, 29.94], [-3.06, 6.26, 29.51], [4.33, 7.61, 29.37], [-0.56, 7.69, 29.65], [0.12, 8.97, 41.46], [0.08, 0.91, 41.41], [2.58, 10.3, 41.4], [2.59, 7.64, 41.4], [3.42, 8.97, 39.14], [-1.48, 8.97, 39.1], [0.97, 7.63, 39.1], [0.97, 10.32, 39.1], [1.81, 11.66, 36.8], [1.81, 8.97, 36.8], [-0.64, 10.32, 36.8], [-0.64, 2.25, 36.8], [0.18, 8.97, 34.47], [0.18, 0.91, 34.47], [2.63, 10.32, 34.47], [2.63, 7.63, 34.47], [3.48, 8.95, 32.01], [-1.44, 8.95, 32.13], [1.02, 7.64, 32.12], [1.02, 10.3, 32.21], [1.93, 11.65, 30.17], [1.85, 9.06, 29.63], [-0.56, 10.37, 29.78], [-0.56, 2.24, 29.78]], "relaxed_positions_A": [[-1.23, 11.8, 6.54], [-3.68, 10.04, 7.35], [1.22, 7.08, 7.37], [-1.23, 9.2, 8.82], [3.68, 6.14, 8.97], [1.23, 3.94, 9.75], [1.23, 7.95, 11.03], [-1.23, 10.22, 11.7], [-1.23, 13.29, 11.99], [1.23, 2.84, 13.34], [1.23, 5.91, 13.64], [-1.23, 8.24, 14.3], [-1.23, 12.27, 15.59], [-3.68, 9.95, 16.26], [1.23, 6.87, 16.55], [-1.23, 9.26, 17.9], [3.68, 6.19, 18.19], [1.23, 3.86, 18.86], [1.23, 7.89, 20.14], [-1.23, 10.22, 20.81], [-1.23, 13.29, 21.1], [1.23, 2.84, 22.45], [1.23, 5.91, 22.74], [-1.33, 8.25, 23.45], [-1.24, 12.36, 24.58], [-3.62, 9.85, 25.2], [1.16, 6.92, 25.84], [-0.86, 9.36, 27.24], [3.56, 5.99, 27.6], [0.98, 3.73, 27.47], [-1.23, 3.73, 6.54], [1.23, 10.04, 7.35], [-3.69, 7.08, 7.37], [3.68, 9.2, 8.82], [-1.23, 6.14, 8.97], [1.23, 12.0, 9.75], [-3.68, 7.95, 11.03], [-1.23, 2.15, 11.7], [-1.23, 5.22, 11.99], [1.23, 10.91, 13.34], [1.23, 13.98, 13.64], [3.68, 8.24, 14.3], [-1.23, 4.21, 15.59], [1.23, 9.95, 16.26], [-3.68, 6.87, 16.55], [3.68, 9.26, 17.9], [-1.23, 6.19, 18.19], [1.23, 11.93, 18.86], [-3.68, 7.89, 20.14], [-1.23, 2.15, 20.81], [-1.23, 5.22, 21.1], [1.23, 10.91, 22.45], [1.23, 13.98, 22.74], [3.79, 8.23, 23.48], [-1.27, 4.23, 24.47], [1.26, 9.85, 25.17], [-3.71, 7.34, 26.67], [3.38, 9.19, 27.27], [-1.2, 6.21, 27.94], [1.25, 12.11, 27.29], [0.12, 3.62, 41.48], [0.08, 11.68, 41.43], [2.59, 4.94, 41.42], [-2.32, 10.35, 41.42], [-1.49, 11.68, 39.16], [-1.47, 3.62, 39.12], [0.97, 2.27, 39.12], [0.97, 4.96, 39.12], [1.82, 6.3, 36.82], [1.82, 3.61, 36.82], [-0.64, 4.96, 36.82], [-0.64, 13.03, 36.82], [0.18, 3.61, 34.49], [0.18, 11.68, 34.49], [2.63, 4.96, 34.49], [-2.28, 10.34, 34.49], [-1.39, 11.68, 32.18], [-1.38, 3.62, 32.23], [1.02, 2.26, 32.21], [1.03, 4.98, 32.19], [1.88, 6.37, 29.86], [2.0, 3.6, 30.01], [-0.53, 4.93, 29.83], [-0.54, 13.04, 29.68], [0.12, 14.37, 41.48], [0.08, 6.3, 41.43], [-2.33, 7.63, 41.42], [-2.32, 4.97, 41.42], [-1.49, 6.3, 39.16], [3.44, 6.3, 39.12], [0.97, 13.02, 39.12], [-3.94, 7.65, 39.12], [-3.1, 8.99, 36.82], [-3.1, 6.3, 36.82], [4.27, 7.65, 36.82], [-0.64, 7.65, 36.82], [0.18, 14.37, 34.49], [0.18, 6.3, 34.49], [-2.28, 7.65, 34.49], [-2.28, 4.96, 34.49], [-1.44, 6.31, 32.09], [3.5, 6.31, 32.12], [1.01, 13.04, 32.17], [-3.9, 7.63, 32.1], [-3.05, 8.98, 29.98], [-3.03, 6.29, 29.56], [4.37, 7.62, 29.46], [-0.55, 7.71, 29.69], [0.12, 8.99, 41.48], [0.08, 0.93, 41.43], [2.59, 10.32, 41.42], [2.59, 7.66, 41.42], [3.42, 8.99, 39.16], [-1.47, 8.99, 39.12], [0.97, 7.65, 39.12], [0.97, 10.34, 39.12], [1.82, 11.68, 36.82], [1.82, 8.99, 36.82], [-0.64, 10.34, 36.82], [-0.64, 2.27, 36.82], [0.18, 8.99, 34.49], [0.18, 0.93, 34.49], [2.63, 10.34, 34.49], [2.63, 7.65, 34.49], [3.48, 8.97, 32.03], [-1.42, 8.97, 32.16], [1.03, 7.65, 32.14], [1.03, 10.31, 32.23], [1.95, 11.66, 30.17], [1.85, 9.07, 29.69], [-0.54, 10.39, 29.81], [-0.53, 2.26, 29.8]], "largest_force_eV_per_A": 0.041}, "run_times": ["structure search with the learned potential PET-MAD and D3 (132 atoms): 251 s on 16 vCPUs (Intel Xeon).", "r²SCAN+rVV10 potentials and edges of a bulk crystal in our DFT code (12 atoms): 6 s on 16 vCPUs (AMD EPYC).", "HSE06 band edges of a bulk crystal in our DFT code (12 atoms): 9 s on 16 vCPUs (AMD EPYC).", "r²SCAN+rVV10 relaxation of a slab in our DFT code, 3 runs (60 to 132 atoms): 28 to 460 s each on 16 vCPUs (Intel Xeon).", "r²SCAN+rVV10 single point of a slab in our DFT code, 3 runs (60 to 132 atoms): 86 to 417 s each on 16 vCPUs (Intel Xeon)."]}